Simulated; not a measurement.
{"formula": "Na2LuF6", "space_group": "P1", "property": "Bader charges", "method": {"name": "r²SCAN, with Bader's analysis of the density", "program": "our DFT code", "known_error": "In our tests on over 100 crystals, our DFT code's and VASP's mean charges of an element differed by 0.01 e in the median, and by about 0.3 e at most, in perchlorates, where our DFT code's match a calculation with all the electrons."}, "notes": ["Sites are numbered by element in the order of the structure's list, and are given only where an element's atoms differ by 0.05 e or more.", "A Bader charge is not an oxidation state: in a salt it's usually smaller, and in an alloy it also counts how the atoms share the space.", "Our own script averages the atoms' charges, and gives any maximum of the density on a bond between two like atoms of a non-metal or metalloid to those atoms.", "The remaining notes are on the crystal's structure and ground state.", "r²SCAN puts Lu's filled 4f levels above fluorine's 2p band, so a fluoride's gap can be too narrow in r²SCAN. In our tests two Lu fluorides' gaps lay 1.2 to 1.3 eV under those with Y in place of Lu, against 0.2 to 0.3 in HSE06.", "Where the moments lie on non-metals, the gap in r²SCAN can be far narrower than a hybrid functional's.", "r²SCAN can choose the wrong magnetic order, or give one to a crystal that really has none."], "caution": "The crystal's structure or ground state is in some doubt; see the notes after the results.", "structure": {"cell": {"a": 3.455, "b": 5.719, "c": 6.051, "alpha": 63.51, "beta": 87.04, "gamma": 86.36}, "sites": [["Na", "1a", 0, 0, 0], ["Na", "1a", 0.0267, 0.364, 0.2706], ["Lu", "1a", 0.4929, 0.6259, 0.6581], ["F", "1a", 0.0139, 0.3904, 0.6394], ["F", "1a", 0.4751, 0.6718, 0.2764], ["F", "1a", 0.4953, 0.2779, 0.0091], ["F", "1a", 0.5471, 0.0584, 0.5626], ["F", "1a", 0.9728, 0.9085, 0.4094], ["F", "1a", 0.9874, 0.6837, 0.873]], "relaxed_in": "r²SCAN", "starting_structure": "a guess, made by putting other elements into another crystal's structure, and relaxing or resizing it with learned potentials"}, "values": {"mean_charges_e": {"Na": 0.91, "Lu": 2.37, "F": -0.7}, "charges_of_unlike_sites_e": {"F1": -0.8, "F2": -0.76, "F3": -0.83, "F4": -0.46, "F5": -0.51, "F6": -0.82}, "mean_basin_volumes_Å3": {"Na": 8.1, "Lu": 10.9, "F": 13.3}}, "ground_state": {"method": "r²SCAN", "program": "our DFT code", "energy_above_hull_meV_per_atom": 44, "magnetic_order": "antiferromagnetic", "kind_of_order_is_decided_in_this_method": false}, "notes_on_the_results": {"notes": ["The remaining notes are on the crystal's structure and ground state.", "The crystal's relaxation began in space group P321 with 9 atoms in the primitive cell, and didn't keep that symmetry.", "Against the structure on which the magnetic orders were first compared, the lowest one's relaxation strains the crystal by up to 6.1% and shifts atoms by up to 0.40 Å."]}, "run_times": {"this_property": ["Our DFT code, r²SCAN single point with Bader charges (36 atoms, 288 k-points, spin-polarised): 8.6 min on 16 vCPUs (Intel Xeon)."]}}